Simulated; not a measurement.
{"property": "segregation of a dopant, solute or vacancy to a planar fault", "host": "Mo", "host_structure": "bcc", "fault": "coherent twin boundary on (1 1 2)", "guest": "Bi on a site of Mo", "series": ["Guests on sites of Mo at the coherent twin boundary on (1 1 2) in bcc Mo"], "definition": "A segregation energy is that of the cell with the guest at a site, less that with it at the reference, 9.0 Å from the fault's middle. A negative one means that the fault binds the guest. The crystal is mirrored across the boundary.", "method": "r²SCAN, with plane waves and PAW, in a fixed periodic cell of 168 sites, in which the faults lie 18 Å apart and the guest 8.9 Å from its images. The learned potential PET-MAD, which knows no charge, relaxed 15 starts, with the guest or its neighbours pushed off each site. r²SCAN relaxed every atom, from each ideal site, keeping each start's symmetry, with each grain's centre held sideways, and also the joint centre of the two twin planes. The plane waves faded out smoothly about a cutoff of 450 eV, with Gaussian smearing of 0.2 eV, and energies are taken to zero width. It was relaxed on 4×4×1 k-points, and its energy is on 7×7×2. The DFT code's search for lower electronic states ran on each final structure, on the coarser mesh, and included magnetic ones. PBEsol and RPBE repeated the main sites as single points on r²SCAN's structures, at 300 and 300 eV. The structures were scaled by 0.993 for PBEsol and 1.008 for RPBE, which brings the pure host to that functional's own volume. There is no spin–orbit coupling, and no vibration or temperature. Neighbours are listed out to 3.33 Å, or to 1.22 times the nearest one's distance if that is more.", "known_errors": "These segregation energies haven't been checked against measurements. Wider or longer cells, or denser k-meshes, moved the energies of ten substitutional solutes in nonmagnetic elemental metals by 0.005 eV (5%) on average, and at most by 0.02. Larger cells weren't tried in compounds. A search with three times the starts and no symmetry changed one of 13 cases drawn at random, none of them an interstitial, by over 0.01 eV. That was Ni in TiN, by 0.06, which can leave its site in several directions. A metal's expansion is an estimate, corrected by the finer mesh's stress and a guessed stiffness, and can differ by 0.05 Å from its relaxed structure's.", "segregation_energy_on_the_site_nearest_the_fault's_middle_eV": {"r2SCAN": -0.415, "PBEsol": -0.391, "RPBE": -0.392}, "agreement": "The methods agree on the sign. They span 0.024, or 6% of their mean size.", "sites": [{"height_ang": 0.0, "segregation_energy_eV": {"r2SCAN": -0.415, "PBEsol": -0.391, "RPBE": -0.392}, "r2SCAN": {"without_the_guest": {"neighbours_ang": "2 Mo at 2.729, 2 Mo at 2.762, 4 Mo at 2.767, 4 Mo at 3.171, 2 Mo at 3.186", "bader_charge_e": 0.0}, "neighbours_ang": "1 Mo at 2.824, 2 Mo at 2.832, 5 Mo at 2.865, 4 Mo at 3.162, 2 Mo at 3.259", "move_off_the_site_ang": 0.05, "bader_charge_e": -0.39, "segregation_on_the_coarser_mesh_eV": -0.422}}, {"height_ang": -1.36, "segregation_energy_eV": {"r2SCAN": -0.415, "PBEsol": -0.389, "RPBE": -0.389}, "r2SCAN": {"without_the_guest": {"neighbours_ang": "1 Mo at 2.698, 3 Mo at 2.711, 2 Mo at 2.729, 2 Mo at 2.767, 1 Mo at 3.130, 2 Mo at 3.143, 2 Mo at 3.171", "bader_charge_e": -0.02}, "neighbours_ang": "1 Mo at 2.766, 2 Mo at 2.813, 1 Mo at 2.823, 1 Mo at 2.844, 2 Mo at 2.858, 1 Mo at 2.870, 3 Mo at 3.162, 2 Mo at 3.178", "move_off_the_site_ang": 0.07, "bader_charge_e": -0.39, "segregation_on_the_coarser_mesh_eV": -0.439}}, {"height_ang": -2.61, "segregation_energy_eV": {"r2SCAN": -0.054}, "r2SCAN": {"without_the_guest": {"neighbours_ang": "2 Mo at 2.711, 1 Mo at 2.719, 2 Mo at 2.729, 2 Mo at 2.734, 1 Mo at 2.762, 4 Mo at 3.143, 1 Mo at 3.150, 1 Mo at 3.186", "bader_charge_e": 0.01}, "neighbours_ang": "2 Mo at 2.808, 2 Mo at 2.819, 1 Mo at 2.833, 2 Mo at 2.841, 1 Mo at 2.847, 2 Mo at 3.138, 2 Mo at 3.162, 1 Mo at 3.193, 1 Mo at 3.218", "move_off_the_site_ang": 0.03, "bader_charge_e": -0.39, "segregation_on_the_coarser_mesh_eV": -0.073}}, {"height_ang": -7.75, "segregation_energy_eV": {"r2SCAN": 0.011}, "r2SCAN": {"without_the_guest": {"neighbours_ang": "7 Mo at 2.728, 1 Mo at 2.735, 6 Mo at 3.150", "bader_charge_e": 0.0}, "neighbours_ang": "2 Mo at 2.819, 4 Mo at 2.825, 2 Mo at 2.830, 4 Mo at 3.163, 2 Mo at 3.171", "move_off_the_site_ang": 0.0, "bader_charge_e": -0.39, "segregation_on_the_coarser_mesh_eV": 0.004}}, {"height_ang": -9.04, "role": "the reference", "stands_at_eV": 0.0, "r2SCAN": {"without_the_guest": {"neighbours_ang": "8 Mo at 2.728, 6 Mo at 3.150", "bader_charge_e": 0.0}, "neighbours_ang": "2 Mo at 2.818, 6 Mo at 2.826, 4 Mo at 3.161, 2 Mo at 3.173", "move_off_the_site_ang": 0.0, "bader_charge_e": -0.39}}], "relaxation_volume_at_the_reference_from_the_cell's_pressure_r2SCAN_ang3": 7.0, "clean_fault_r2SCAN": {"energy_mJ_per_m2": 637, "expansion_along_the_normal_ang": 0.07, "volume_for_each_site_ang3": 15.7}, "perfect_crystal_r2SCAN": {"space_group": "Im-3m (229)", "unstrained_cell_to_which_the_indices_refer": {"a_ang": 3.151, "b_ang": 3.151, "c_ang": 3.151, "alpha": 90.0, "beta": 90.0, "gamma": 90.0}, "bulk_modulus_at_fixed_shape_and_sites_GPa": 272}, "structures_r2SCAN": {"about": "The atoms are those nearest the guest, in Å from it, with z along the fault's normal.", "cell_ang": [[0.0, -8.912, 0.0], [8.186, 4.456, 0.0], [0.0, 0.0, 36.151]], "at_a_height_of_0.0_ang": ["Bi 0.000 0.000 0.000", "Mo -2.824 0.000 0.000", "Mo -0.861 0.000 -2.698", "Mo -0.861 0.000 2.698", "Mo 1.006 -2.281 -1.409", "Mo 1.006 -2.281 1.409", "Mo 1.006 2.281 -1.409", "Mo 1.006 2.281 1.409", "Mo 2.867 0.000 0.000", "Mo -1.771 2.235 -1.367", "Mo -1.771 2.235 1.367", "Mo -1.771 -2.235 -1.367", "Mo -1.771 -2.235 1.367", "Mo 1.886 0.000 -2.659", "Mo 1.886 0.000 2.659", "Mo 0.055 4.456 0.000", "Mo -3.597 0.000 -2.631", "Mo -3.597 0.000 2.631", "Mo 0.070 -2.240 -3.934", "Mo 0.070 -2.240 3.934", "Mo 0.070 2.240 -3.934", "Mo 0.070 2.240 3.934", "Mo 3.710 -2.219 -1.370", "Mo 3.710 -2.219 1.370", "Mo 3.710 2.219 -1.370", "Mo 3.710 2.219 1.370"], "at_the_reference": ["Bi 0.000 0.000 0.000", "Mo 2.818 0.000 -0.005", "Mo -2.818 0.000 0.005", "Mo -0.942 2.304 1.336", "Mo 0.942 2.304 -1.336", "Mo -0.942 -2.304 1.336", "Mo 0.942 -2.304 -1.336", "Mo -0.934 0.000 -2.668", "Mo 0.934 0.000 2.668", "Mo -1.827 2.229 -1.297", "Mo 1.827 2.229 1.297", "Mo -1.827 -2.229 -1.297", "Mo 1.827 -2.229 1.297", "Mo -1.824 0.000 2.596", "Mo 1.824 0.000 -2.596", "Mo 0.000 -4.456 0.000", "Mo -3.645 -2.231 1.302", "Mo 3.645 2.231 -1.302", "Mo -3.645 2.231 1.302", "Mo 3.645 -2.231 -1.302", "Mo 3.657 0.000 2.594", "Mo -3.657 0.000 -2.594", "Mo 0.003 2.240 3.893", "Mo -0.003 2.240 -3.893", "Mo 0.003 -2.240 3.893", "Mo -0.003 -2.240 -3.893"]}, "run_times": ["r²SCAN relaxation of the perfect crystal, in the DFT code (1 atoms): 13 s on 8 vCPUs (AMD EPYC).", "a search of a boundary's structures on the learned potential PET-MAD (28 atoms): 36 s on 16 vCPUs (Intel Xeon).", "r²SCAN relaxation of a fault, with single points of it and of the perfect crystal, in the DFT code, in which at least one calculation stopped for want of memory (28 atoms): 1,728 s on 16 vCPUs (AMD EPYC).", "a search of a guest's sites and forms on the learned potential PET-MAD (168 atoms): 52 s on 16 vCPUs (AMD EPYC).", "r²SCAN runs of the wide cell without a guest, in the DFT code, 2 runs (168 atoms): 187 to 1,948 s each on 16 vCPUs (AMD EPYC).", "r²SCAN relaxation and single point of a guest at one site, in the DFT code, 5 runs (168 atoms): 1,551 to 2,258 s each on 32 vCPUs (AMD EPYC).", "PBEsol search for the perfect crystal's volume, in the DFT code (1 atoms): 5 s on 8 vCPUs (AMD EPYC).", "PBEsol single points on r²SCAN's structures, in the DFT code, 3 runs (168 atoms): 1,226 to 1,480 s each on 16 vCPUs (AMD EPYC).", "RPBE search for the perfect crystal's volume, in the DFT code (1 atoms): 6 s on 8 vCPUs (AMD EPYC).", "RPBE single points on r²SCAN's structures, in the DFT code, 3 runs (168 atoms): 1,072 to 1,237 s each on 16 vCPUs (AMD EPYC, Intel Xeon)."]}